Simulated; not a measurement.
{"formula": "Ca4CmO(BO3)3", "space_group": "Cm", "property": "orbital make-up of the electronic states", "method": {"name": "r²SCAN, with Löwdin's projections of the states", "program": "our DFT code", "known_error": "In our tests on 61 crystals, our DFT code and VASP agreed within 0.05 eV on a centre and 1 point on a share nine times in ten, but another choice of orbitals often changes a share by 10 to 60% of itself, and typically moves a centre by 0.1 eV, or by 0.3 for an early metal's d and 0.7 for a metal's p."}, "notes": ["Our DFT code projects the states on free atoms' orbitals, made orthogonal by Löwdin's method, and our own script averages over energy, so counts and shares are approximate.", "A shell's centre is the mean energy of the middle 80% of its filled states, over all its element's atoms, and its marks are the means around their 10% and 90% points. Its count includes its share of the bonds, so a formally empty shell has one too.", "What a shell has below the lowest energy that is counted, as in the 2s bands of N, O and F, is left out, so its count can be short.", "Energies are from the valence-band top, and states are counted down to −12 eV. A shell may have gaps between its marks, so its centre is a mean and needn't be a level. Weight in a distant band can pull a mark far out, and the centre too.", "In reality the 5f states of Cm are much changed by spin–orbit coupling and by correlation, which are left out, so their figures are only a rough guide.", "The shares of the highest filled and the lowest empty state are means over any states that are degenerate with them. Those within 0.3 eV can differ, since a flatter band nearby can outweigh that state.", "The rest of the states lies in shells that aren't named, such as most elements' outer s, or in no orbital, as between the atoms. At the lowest empty state it is so large that the named shells are a poor description. Most metals' empty p shells aren't projected on, so their neighbours' counts and shares take in part of that weight.", "The empty d shell of Ca is projected on for the shares, and not for the counts.", "The d shells of Ca and Cm are wide enough to take in part of the neighbours' states, so their weight in the filled states can be too high.", "The remaining notes are on the crystal's structure and ground state.", "Nearly all the compounds of Cm from which the hull is built are copies of like elements' compounds, so a missing competing phase is likelier than usual.", "The gap in r²SCAN is typically 20 to 30% too narrow, by our tests.", "With spin–orbit coupling a gap in r²SCAN is usually too narrow, so it needn't be nearer the real one than the gap without.", "r²SCAN can choose the wrong magnetic order, or give one to a crystal that really has none."], "values": {"filled_shells": {"Cm 6d": {"electrons_per_atom": 1.2, "centre_eV": -3.16, "lower_mark_eV": -5.7, "upper_mark_eV": -1.5}, "Cm 5f": {"electrons_per_atom": 7.1, "centre_eV": -0.76, "lower_mark_eV": -2.2, "upper_mark_eV": -0.1}, "B 2p": {"electrons_per_atom": 1.1, "centre_eV": -4.92, "lower_mark_eV": -5.4, "upper_mark_eV": -4.1}, "O 2p": {"electrons_per_atom": 5.1, "centre_eV": -3.12, "lower_mark_eV": -5.8, "upper_mark_eV": -1.3}}, "shares_within_0.3_eV_of_the_valence_band_top_percent": {"Cm 5f": 69, "O 2p": 26, "Cm 6d": 1, "Ca 3d": 1, "the rest": 2}, "shares_within_0.3_eV_of_the_conduction_band_bottom_percent": {"Cm 5f": 85, "Cm 6d": 4, "Ca 3d": 3, "O 2p": 2, "B 2p": 1, "the rest": 5}, "shares_of_the_highest_filled_state_percent": {"Cm 5f": 66, "O 2p": 29, "Ca 3d": 1, "Cm 6d": 1, "the rest": 3}, "shares_of_the_lowest_empty_state_percent": {"Cm 5f": 15, "Ca 3d": 13, "O 2p": 1, "Cm 6d": 1, "B 2p": 1, "the rest": 68}}, "structure": {"cell": {"a": 8.117, "b": 16.003, "c": 3.58, "beta": 101.26}, "sites": [["Ca", "4b", 0, 0.1135, 0], ["Ca", "4b", 0.1247, 0.3185, 0.333], ["Cm", "2a", 0.3565, 0, 0.6692], ["B", "2a", 0.7378, 0, 0.3753], ["B", "4b", 0.3096, 0.1952, 0.7557], ["O", "2a", 0.1797, 0, 0.0889], ["O", "2a", 0.5645, 0, 0.2781], ["O", "4b", 0.1543, 0.1713, 0.5568], ["O", "4b", 0.323, 0.4252, 0.4234], ["O", "4b", 0.325, 0.2698, 0.9483], ["O", "4b", 0.449, 0.1448, 0.7569]], "relaxed_in": "r²SCAN", "starting_structure": "a guess, made by putting other elements into another crystal's structure, with its cell estimated from like compounds, by learned potentials and a fit to DFT's volumes"}, "ground_state": {"method": "r²SCAN", "program": "our DFT code", "energy_above_hull_meV_per_atom": 0, "magnetic_order": "antiferromagnetic"}, "run_times": {"this_property": ["Our DFT code, r²SCAN single point with density of states, 2 runs (36 atoms, 48 k-points, 448-point k-mesh for the density of states, spin-polarised): 13 min each on 16 vCPUs (Intel Xeon).", "Of these, the runs added for the analysis of the shells (methods run: r²SCAN) used 3.4 vCPU-hours.", "Of these, the runs added for the analysis of the band edges (methods run: r²SCAN) used 3.4 vCPU-hours.", "A calculation may also rest on runs that weren't added for it."]}}